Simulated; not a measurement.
{"series": "Single impacts of H on Si(100)-(2×1), with one F on each dimer atom, along the normal, aimed at point 1 of an evenly scattered sequence", "what_changes": "the impact's energy", "about": "These values are gathered from the members' own records, and the series may have further members that aren't given here. A pair of members is compared in the methods that have both. The methods disagree on it if two put it in opposite orders, each by more than any stated margin, and it's otherwise too close to tell if one is within that margin. Signs are counted likewise. A percentage is null where the mean size is within the margin. Agreement between methods doesn't show that they're right.", "quantities": [{"quantity": "the share of its energy that the projectile takes away, in %", "methods_and_checks": ["Each value is from one trajectory of a neutral atom into a slab at rest, by Born–Oppenheimer dynamics in VASP in the functional that is named. It hasn't been checked against measurements. The periodic cells are small, which can change what leaves and the damage. Such cells were tested against much larger ones with Ar, on a learned potential. Where either cell lost an atom off its top, both lost as many in about 70%. The counts of broken bonds differed by 28% of their mean. Bonds are judged by distance."], "members": [{"member": "5 eV", "note": "In r²SCAN: The H is reflected, and keeps 4.03 eV (80.6% of its energy). Nothing else leaves within 108 fs. No bond is left broken or new.", "r²SCAN": 80.6}, {"member": "25 eV", "note": "In r²SCAN: The H is reflected, and keeps 18.86 eV (75.4% of its energy). Nothing else leaves within 170 fs. No bond is left broken or new. Its own record lists a doubt.", "r²SCAN": 75.4}]}, {"quantity": "the projectile's greatest depth beneath the host's highest atom, in Å", "methods_and_checks": ["Each value is from one trajectory of a neutral atom into a slab at rest, by Born–Oppenheimer dynamics in VASP in the functional that is named. It hasn't been checked against measurements."], "members": [{"member": "5 eV", "r²SCAN": 2.87}, {"member": "25 eV", "note": "Its own record lists a doubt.", "r²SCAN": 7.17}]}, {"quantity": "the greatest kinetic energy of any of the slab's atoms, in eV", "methods_and_checks": ["Each value is from one trajectory of a neutral atom into a slab at rest, by Born–Oppenheimer dynamics in VASP in the functional that is named. It hasn't been checked against measurements."], "members": [{"member": "5 eV", "r²SCAN": 0.73}, {"member": "25 eV", "note": "Its own record lists a doubt.", "r²SCAN": 2.34}]}, {"quantity": "the potential energy at the step with the greatest force on the projectile, in eV", "methods_and_checks": ["Single points in VASP on structures from one r²SCAN trajectory for each member, counted from the slab at rest and the projectile far away. All the methods share those structures, and what an impact leaves is partly chance, so their agreement doesn't make a jump between members a trend. No such energy has been checked against a measurement."], "members": [{"member": "5 eV", "r²SCAN": 4.34, "r²SCAN+rVV10": 4.31, "PBEsol": 4.11, "RPBE": 4.52}, {"member": "25 eV", "note": "Its own record lists a doubt.", "r²SCAN": 18.48, "r²SCAN+rVV10": 18.44, "PBEsol": 18.09, "RPBE": 18.64}], "agreement": {"margin": 0.2, "all methods": {"on_each_member's_sign": {"agree": 2, "disagree": 0}, "on_each_pair's_order": {"agree": 1, "disagree": 0}}, "r²SCAN+rVV10 against r²SCAN": {"on_each_member's_sign": {"agree": 2, "disagree": 0}, "on_each_pair's_order": {"agree": 1, "disagree": 0}, "mean_difference": -0.035, "mean_absolute_difference_as_percent_of_the_mean_size": 0.3, "mean_absolute_difference_in_changes_between_members_as_percent_of_their_mean_size": 0.1}, "PBEsol against r²SCAN": {"on_each_member's_sign": {"agree": 2, "disagree": 0}, "on_each_pair's_order": {"agree": 1, "disagree": 0}, "mean_difference": -0.31, "mean_absolute_difference_as_percent_of_the_mean_size": 2.7, "mean_absolute_difference_in_changes_between_members_as_percent_of_their_mean_size": 1.1}, "RPBE against r²SCAN": {"on_each_member's_sign": {"agree": 2, "disagree": 0}, "on_each_pair's_order": {"agree": 1, "disagree": 0}, "mean_difference": 0.17, "mean_absolute_difference_as_percent_of_the_mean_size": 1.5, "mean_absolute_difference_in_changes_between_members_as_percent_of_their_mean_size": 0.1}}}]}